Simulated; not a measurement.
{"material": "R-3m SrZrN₂(10-14) on Pnma LaScO₃(111)", "family": "junctions of semiconductors and insulators", "design": {"substrate": "LaScO3", "film": "SrZrN2", "fit": 1}, "method": "One abrupt interface between two stoichiometric slabs in vacuum, at 0 K, with the film strained to the substrate. Indices are on the axes of each space group's standard setting. Each crystal was relaxed beforehand in r²SCAN+rVV10 in VASP. The learned potential PET-MAD ranked its faces and endings, and with D3 chose the arrangement, and but for magnetic metals and some other magnets set the film's thinning and inner displacements and each slab's far face, which DFT holds as they are. r²SCAN+rVV10 in our DFT code (PAW, 480 eV, dipole correction) relaxed up to 6 Å on each side of the interface, and the same atoms of each slab alone, for up to three pairs of endings. The values are those of the pair with the highest work of separation less the cost of its two cuts, which is the potential's less what the bare slabs gain in DFT. Band edges are those of the unstrained bulk crystals in HSE06, plus any spin–orbit shift from r²SCAN in VASP, lined up by the atoms' potentials in each slab's middle, and followed to the interface along any field there.", "check_against_measurements": {"summary": "The valence offsets were compared with published measurements on 103 pairs, whatever face was measured, and the conduction offsets on 40, many of them derived from measured gaps. They were 0.91 and 0.93 eV off (root mean square). Half of the valence offsets were within 0.38 eV, but 19 missed by over 1 eV, and the worst by 3.9 eV. Sorted afterwards, those with a face that is said to be made neutral by a partly filled plane, or with a warning of a field, did no better than predicting no change, and those with a gap of over 6 eV were about 1.2 eV off. The work and the dipole are unchecked. About a fifth of the library was added after this comparison: most of its magnets, ordered alloys and semimetals, every crystal of over 24 atoms, and those with Pr, Nd or a noble gas.", "properties": {"valence offset": {"bar": "missed, with a mean error in a change of 0.92 eV, against a bar of 0.35 and 1.76 for predicting no change", "least_change_taken_as_resolved": "0.95 eV"}, "conduction offset": {"bar": "missed, with a mean error in a change of 0.70 eV, against a bar of 0.35 and 1.42 for predicting no change", "least_change_taken_as_resolved": "0.95 eV"}}}, "known_limit": "Our DFT code often warns that a k-mesh, which is shifted off Γ, lacks the crystal's symmetry. For 107 bulk crystals with that warning, the HSE06 gaps were within 0.1 eV of VASP's. Its effect on the slabs is untested.", "warnings": ["Nothing tests how far the two crystals would react in time, or whether this interface could be grown. Other faces, endings or oxygen contents can give very different values."], "caution": "Some of these results are doubtful; see the notes after them.", "substrate": {"formula": "LaScO3", "space_group": "Pnma", "lattice_lengths_A": [5.786, 8.083, 5.672], "face": "(111)", "cells_in_the_ending": 1, "outer_planes_before_relaxing": "LaO₂, Sc₂O at 0.6 Å, O₂ at 1.0 Å, La₂O at 1.4 Å (the cut goes through a plane of La₂O₂, and leaves it partly filled, with LaO₂)", "on_the_relaxed_bare_face": "each element's outermost atom lies at a depth of 0.0 Å for La, 0.1 Å for O and 0.6 Å for Sc", "hse06_gap_eV": 5.84, "r2scan_rvv10_gap_without_spin_orbit_coupling_eV": 4.51, "spin_orbit_coupling_included": true, "bare_ionisation_energy_eV": 5.7, "bare_electron_affinity_eV": -0.14}, "film": {"formula": "SrZrN2", "space_group": "R-3m", "lattice_lengths_A": [3.37, 3.37, 17.731], "face": "(10-14)", "cells_in_the_ending": 1, "outer_planes_before_relaxing": "SrZrN, N at 0.3 Å, SrZrN at 2.5 Å, N at 2.8 Å", "on_the_relaxed_bare_face": "each element's outermost atom lies at a depth of 0.0 Å for Sr, 0.2 Å for N and 0.4 Å for Zr", "note": "The lattice lengths are the unstrained crystal's, and the bare levels the strained film's.", "hse06_gap_eV": 1.15, "r2scan_rvv10_gap_without_spin_orbit_coupling_eV": 0.6, "spin_orbit_coupling_included": true, "bare_ionisation_energy_eV": 3.62, "bare_electron_affinity_eV": 2.48}, "fit": "3 cells of SrZrN₂(10-14) on 1 of LaScO₃(111), with [12-3-1] along [10-1], in 73.3 Å² and 220 atoms; the film is strained by +4.2% and −1.7% in the plane and −0.5% along its normal", "values": {"valence_offset_eV": 2.15, "conduction_offset_eV": -2.54, "work_of_separation_J_per_m2": 1.72, "shortest_distance_across_A": 2.19, "interface_dipole_eV": 0.08, "alignment": "straddling (type I), with the lower conduction edge in SrZrN₂ and the higher valence edge in SrZrN₂"}, "standard_errors": {}, "definitions": {"valence_offset_eV": "The film's valence edge less the substrate's.", "conduction_offset_eV": "The film's conduction edge less the substrate's.", "work_of_separation_J_per_m2": "The energy to part the interface into two relaxed slabs, with the film still strained.", "shortest_distance_across_A": "The shortest distance between an atom of the substrate and one of the film.", "interface_dipole_eV": "How far joining raises the film's levels against the substrate's, from where a common vacuum level puts them."}, "search": ["the learned potential PET-MAD, with D3's dispersion, relaxed 32 placings of 2 pairs of endings, and has a work of separation of 1.83 J/m² for this one", "LaScO₃ ends, before relaxing and in one cell of its face, in LaO₂, Sc₂O at 0.6 Å, O₂ at 1.0 Å, La₂O at 1.4 Å (the cut goes through a plane of La₂O₂, and leaves it partly filled, with LaO₂)", "SrZrN₂ ends, before relaxing and in one cell of its face, in SrZrN, N at 0.3 Å, SrZrN at 2.5 Å, N at 2.8 Å"], "other_endings": ["in the same DFT with LaScO₃ ending in La, O at 0.4 Å, Sc₂O₂ at 0.9 Å, O₂ at 1.2 Å (the cut goes through a plane of La₂O, and leaves it partly filled, with La), which ranks 0.11 J/m² behind: valence offset +2.17 eV, conduction offset −2.52 eV, dipole +0.19 eV and work of separation 1.62 J/m², with a bare ionisation energy of 5.60 eV for LaScO₃ and Zr–O nearest across (its joined cell's furthest atom, of Sr, moved 2.19 Å; less sure, for a field in a slab, a rearranged joined cell and the start of a reaction or of mixing)"], "bonding": "shortest distance across 2.19 Å (Zr–O, the film's atom first); contacts within 1.17 times their covalent radii and 0.7 Å of both atoms' shortest: Zr–O 2.7 per nm² at 2.19–2.50 Å, N–Sc 2.7 per nm² at 2.22–2.38 Å, Sr–O 8.2 per nm² at 2.33–2.75 Å, N–La 1.4 per nm² at 2.43 Å, Zr–La 1.4 per nm² at 3.11 Å", "structure": {"cell_A": [[8.103, 0.0, 0.0], [3.971, 9.041, 0.0], [0.0, 0.0, 56.0]], "symbols": "La O O O Sc Sc O O O La La O O O Sc Sc O O O La La O O O Sc Sc O O O La La O O O Sc Sc O O O La La O O O Sc Sc O O O La La O O O Sc Sc O O O La La O O O Sc Sc O O O La La O O O Sc Sc O O O La La O O O Sc Sc O O O La La O O O Sc Sc O O O La N Sr Zr N N Sr Zr N N Sr Zr N N Sr Zr N N Sr Zr N N Sr Zr N N Sr Zr N N Sr Zr N N Sr Zr N N Sr Zr N N Sr Zr N N Sr Zr N N Sr Zr N N Sr Zr N N Sr Zr N N Sr Zr N N Sr Zr N N Sr Zr N N Sr Zr N N Sr Zr N N Sr Zr N N Sr Zr N N Sr Zr N N Sr Zr N N Sr Zr N N Sr Zr N N Sr Zr N N Sr Zr N N Sr Zr N N Sr Zr N", "substrate_atoms": 100, "positions_from_the_learned_potential_A": [[10.13, 6.59, 7.37], [3.48, 1.61, 7.7], [8.35, 7.85, 7.85], [9.73, 4.21, 7.59], [3.68, 3.56, 8.02], [7.79, 3.7, 8.18], [5.82, 3.21, 8.08], [11.47, 8.45, 8.08], [3.96, 5.56, 8.57], [5.65, 0.86, 8.72], [1.92, 0.75, 9.01], [9.84, 6.76, 9.67], [7.58, 5.15, 9.45], [8.27, 2.32, 9.48], [7.85, 7.22, 9.76], [3.75, 7.31, 9.8], [3.44, 3.14, 9.97], [4.02, 0.23, 10.26], [5.79, 7.52, 10.14], [9.82, 4.63, 10.65], [5.51, 4.63, 10.54], [11.33, 8.94, 10.96], [3.56, 5.95, 11.42], [5.82, 2.41, 11.44], [7.83, 1.8, 11.54], [3.82, 1.81, 11.59], [1.79, 1.29, 11.69], [8.11, 6.78, 11.83], [8.39, 3.73, 12.28], [6.02, 8.1, 12.59], [9.98, 8.06, 12.67], [5.83, 5.23, 12.85], [3.55, 3.4, 12.95], [4.22, 0.54, 13.19], [3.81, 5.44, 13.38], [7.86, 5.44, 13.38], [7.53, 1.31, 13.57], [4.07, 7.49, 13.81], [9.89, 5.66, 13.9], [5.74, 2.83, 14.09], [1.6, 2.79, 14.17], [7.33, 7.13, 14.53], [7.53, 4.15, 15.0], [1.86, 0.57, 15.05], [3.89, 0.02, 15.19], [7.94, 0.02, 15.19], [9.89, 8.51, 15.33], [4.22, 4.92, 15.38], [4.42, 1.94, 15.85], [10.15, 6.28, 16.21], [6.01, 6.24, 16.29], [1.86, 3.41, 16.48], [7.68, 1.58, 16.57], [4.22, 7.77, 16.81], [7.94, 3.63, 17.0], [3.89, 3.63, 17.0], [7.53, 8.53, 17.19], [8.2, 5.68, 17.43], [5.92, 3.84, 17.53], [1.77, 1.02, 17.71], [5.73, 0.98, 17.79], [3.36, 5.31, 18.15], [3.56, 2.34, 18.62], [9.96, 7.79, 18.67], [3.89, 7.24, 18.81], [7.94, 7.24, 18.81], [5.92, 6.69, 18.95], [8.36, 3.1, 19.0], [0.46, 0.12, 19.49], [6.16, 4.48, 19.82], [2.03, 4.41, 19.84], [5.99, 1.54, 20.16], [7.71, 8.81, 20.23], [8.36, 5.92, 20.39], [3.98, 1.81, 20.64], [8.03, 1.81, 20.62], [3.52, 6.72, 20.79], [4.18, 3.86, 21.02], [1.95, 2.04, 21.13], [9.92, 8.27, 21.36], [5.73, 8.23, 21.38], [7.48, 3.49, 21.74], [7.83, 0.51, 22.22], [5.97, 5.92, 22.08], [8.04, 5.4, 22.35], [3.92, 5.42, 22.34], [10.03, 4.86, 22.55], [4.23, 1.38, 22.74], [8.44, 7.34, 23.02], [2.3, 2.65, 23.4], [6.32, 2.72, 23.61], [6.02, 8.77, 23.85], [3.73, 7.06, 23.7], [4.39, 4.2, 24.08], [8.1, 0.03, 24.29], [8.06, 8.87, 24.25], [7.53, 4.84, 24.36], [8.51, 2.03, 24.6], [6.08, 0.4, 24.43], [5.86, 6.39, 24.51], [7.31, 1.37, 48.43], [4.58, 1.98, 48.63], [1.24, 0.48, 48.24], [2.03, 2.65, 48.25], [1.38, 0.54, 46.15], [6.83, 1.17, 46.02], [2.19, 2.72, 46.06], [4.26, 1.84, 45.93], [2.24, 2.76, 43.76], [1.0, 0.38, 43.62], [4.37, 1.87, 43.62], [6.48, 1.02, 43.48], [4.45, 1.94, 41.34], [1.83, 2.57, 41.2], [6.58, 1.05, 41.19], [0.59, 0.2, 41.05], [6.67, 1.11, 38.92], [4.05, 1.75, 38.77], [0.7, 0.23, 38.77], [1.43, 2.39, 38.63], [0.78, 0.29, 36.49], [6.26, 0.92, 36.35], [1.53, 2.42, 36.34], [3.64, 1.56, 36.21], [1.61, 2.48, 34.07], [0.37, 0.1, 33.93], [3.75, 1.59, 33.92], [5.86, 0.74, 33.78], [3.83, 1.66, 31.64], [1.21, 2.29, 31.5], [5.96, 0.77, 31.5], [3.94, 8.96, 31.36], [6.07, 0.78, 29.25], [3.49, 1.54, 29.08], [3.99, 9.0, 29.13], [8.88, 2.09, 28.98], [0.26, 0.02, 26.73], [9.88, 6.19, 24.86], [6.23, 8.29, 26.96], [2.99, 1.39, 26.56], [5.94, 4.38, 48.43], [3.2, 4.99, 48.63], [7.96, 3.49, 48.24], [8.75, 5.66, 48.25], [8.1, 3.56, 46.15], [5.45, 4.18, 46.02], [8.92, 5.74, 46.06], [2.88, 4.85, 45.93], [8.96, 5.77, 43.76], [7.72, 3.39, 43.62], [2.99, 4.89, 43.62], [5.1, 4.03, 43.48], [3.07, 4.95, 41.34], [8.56, 5.58, 41.2], [5.21, 4.06, 41.19], [7.32, 3.21, 41.05], [5.29, 4.13, 38.92], [2.67, 4.76, 38.77], [7.42, 3.24, 38.77], [8.15, 5.4, 38.63], [7.5, 3.3, 36.49], [4.88, 3.94, 36.35], [8.26, 5.43, 36.34], [2.26, 4.58, 36.21], [8.34, 5.49, 34.07], [7.1, 3.11, 33.93], [2.37, 4.61, 33.92], [4.48, 3.75, 33.78], [2.45, 4.67, 31.64], [7.93, 5.3, 31.5], [4.58, 3.78, 31.5], [6.69, 2.93, 31.36], [4.66, 3.87, 29.24], [2.11, 4.54, 29.02], [6.81, 2.95, 29.12], [7.57, 5.09, 28.96], [6.76, 3.04, 26.92], [5.82, 0.64, 26.73], [0.97, 2.15, 26.69], [9.6, 4.28, 26.61], [4.56, 7.4, 48.43], [9.92, 8.0, 48.63], [6.58, 6.5, 48.24], [7.37, 8.68, 48.25], [6.73, 6.57, 46.15], [4.07, 7.2, 46.02], [7.54, 8.75, 46.06], [9.6, 7.87, 45.93], [7.59, 8.79, 43.76], [6.34, 6.41, 43.62], [9.72, 7.9, 43.62], [3.73, 7.05, 43.48], [9.8, 7.96, 41.34], [7.18, 8.6, 41.2], [3.83, 7.08, 41.19], [5.94, 6.22, 41.05], [3.91, 7.14, 38.92], [9.39, 7.77, 38.77], [6.04, 6.25, 38.77], [6.78, 8.41, 38.63], [6.12, 6.32, 36.49], [3.5, 6.95, 36.35], [6.88, 8.44, 36.34], [8.99, 7.59, 36.21], [6.96, 8.51, 34.07], [5.72, 6.13, 33.93], [9.09, 7.62, 33.92], [3.1, 6.77, 33.78], [9.18, 7.68, 31.64], [6.56, 8.32, 31.5], [3.21, 6.8, 31.5], [5.32, 5.94, 31.36], [3.34, 6.87, 29.29], [8.91, 7.44, 28.95], [5.33, 5.96, 29.08], [6.24, 8.19, 28.99], [5.61, 6.05, 26.89], [4.19, 3.84, 26.51], [7.56, 4.93, 26.82], [8.07, 7.58, 26.08]], "relaxed_positions_A": [[10.13, 6.59, 7.37], [3.48, 1.61, 7.7], [8.35, 7.85, 7.85], [9.73, 4.21, 7.59], [3.68, 3.56, 8.02], [7.79, 3.7, 8.18], [5.82, 3.21, 8.08], [11.47, 8.45, 8.08], [3.96, 5.56, 8.57], [5.65, 0.86, 8.72], [1.92, 0.75, 9.01], [9.84, 6.76, 9.67], [7.58, 5.15, 9.45], [8.27, 2.32, 9.48], [7.85, 7.22, 9.76], [3.75, 7.31, 9.8], [3.44, 3.14, 9.97], [4.02, 0.23, 10.26], [5.79, 7.52, 10.14], [9.82, 4.63, 10.65], [5.51, 4.63, 10.54], [11.33, 8.94, 10.96], [3.56, 5.95, 11.42], [5.82, 2.41, 11.44], [7.83, 1.8, 11.54], [3.82, 1.81, 11.59], [1.79, 1.29, 11.69], [8.11, 6.78, 11.83], [8.39, 3.73, 12.28], [6.02, 8.1, 12.59], [9.98, 8.06, 12.67], [5.83, 5.23, 12.85], [3.55, 3.4, 12.95], [4.22, 0.54, 13.19], [3.81, 5.44, 13.38], [7.86, 5.44, 13.38], [7.53, 1.31, 13.57], [4.07, 7.49, 13.81], [9.89, 5.66, 13.9], [5.74, 2.83, 14.09], [1.6, 2.79, 14.17], [7.33, 7.13, 14.53], [7.53, 4.15, 15.0], [1.86, 0.57, 15.05], [3.89, 0.02, 15.19], [7.94, 0.02, 15.19], [9.89, 8.51, 15.33], [4.22, 4.92, 15.38], [4.42, 1.94, 15.85], [10.15, 6.28, 16.21], [6.01, 6.24, 16.29], [1.86, 3.41, 16.48], [7.68, 1.58, 16.57], [4.22, 7.77, 16.81], [7.94, 3.63, 17.0], [3.89, 3.63, 17.0], [7.53, 8.53, 17.19], [8.2, 5.68, 17.43], [5.92, 3.84, 17.53], [1.77, 1.02, 17.71], [5.73, 0.98, 17.79], [3.36, 5.31, 18.15], [3.56, 2.34, 18.62], [9.96, 7.79, 18.67], [3.89, 7.24, 18.81], [7.94, 7.24, 18.81], [5.92, 6.69, 18.95], [8.36, 3.1, 19.0], [0.45, 0.12, 19.47], [6.17, 4.48, 19.84], [2.03, 4.41, 19.87], [5.99, 1.56, 20.14], [7.69, 8.81, 20.22], [8.36, 5.93, 20.4], [3.98, 1.8, 20.65], [8.03, 1.81, 20.62], [3.51, 6.71, 20.79], [4.19, 3.85, 21.03], [1.96, 2.04, 21.13], [9.92, 8.27, 21.39], [5.72, 8.23, 21.4], [7.49, 3.49, 21.75], [7.82, 0.52, 22.22], [5.96, 5.91, 22.08], [8.04, 5.4, 22.37], [3.92, 5.42, 22.35], [10.03, 4.86, 22.55], [4.24, 1.37, 22.73], [8.42, 7.34, 23.03], [2.3, 2.64, 23.41], [6.32, 2.72, 23.63], [6.01, 8.77, 23.86], [3.72, 7.07, 23.68], [4.38, 4.2, 24.09], [8.1, 0.03, 24.33], [8.05, 8.86, 24.27], [7.53, 4.85, 24.36], [8.51, 2.03, 24.6], [6.08, 0.39, 24.44], [5.85, 6.39, 24.54], [7.31, 1.37, 48.47], [4.57, 1.97, 48.66], [1.23, 0.47, 48.27], [2.02, 2.64, 48.28], [1.37, 0.54, 46.19], [6.82, 1.16, 46.05], [2.19, 2.72, 46.09], [4.25, 1.83, 45.96], [2.23, 2.75, 43.8], [0.99, 0.38, 43.66], [4.36, 1.87, 43.65], [6.47, 1.01, 43.51], [4.45, 1.93, 41.37], [1.83, 2.57, 41.23], [6.58, 1.04, 41.23], [0.59, 0.19, 41.09], [6.66, 1.11, 38.95], [4.04, 1.74, 38.81], [0.69, 0.22, 38.8], [1.42, 2.38, 38.66], [0.77, 0.28, 36.53], [6.25, 0.92, 36.38], [1.53, 2.41, 36.38], [3.64, 1.56, 36.24], [1.61, 2.47, 34.1], [0.36, 0.1, 33.96], [3.74, 1.59, 33.95], [5.85, 0.73, 33.82], [3.82, 1.65, 31.68], [1.2, 2.29, 31.53], [5.95, 0.76, 31.53], [3.93, 8.95, 31.39], [6.09, 0.78, 29.28], [3.48, 1.54, 29.11], [3.99, 8.99, 29.19], [8.88, 2.08, 29.0], [0.26, 0.02, 26.69], [9.87, 6.18, 24.89], [6.22, 8.29, 26.97], [2.98, 1.4, 26.58], [5.93, 4.38, 48.47], [3.19, 4.98, 48.66], [7.96, 3.48, 48.27], [8.75, 5.66, 48.28], [8.1, 3.55, 46.19], [5.44, 4.18, 46.05], [8.91, 5.73, 46.09], [2.87, 4.85, 45.96], [8.96, 5.77, 43.8], [7.71, 3.39, 43.66], [2.99, 4.88, 43.65], [5.1, 4.03, 43.51], [3.07, 4.94, 41.37], [8.55, 5.58, 41.23], [5.2, 4.06, 41.23], [7.31, 3.21, 41.09], [5.28, 4.12, 38.95], [2.66, 4.76, 38.81], [7.42, 3.23, 38.8], [8.15, 5.4, 38.66], [7.5, 3.3, 36.53], [4.88, 3.93, 36.38], [8.25, 5.42, 36.38], [2.26, 4.57, 36.24], [8.33, 5.49, 34.1], [7.09, 3.11, 33.96], [2.36, 4.6, 33.95], [4.47, 3.75, 33.82], [2.44, 4.67, 31.68], [7.93, 5.3, 31.53], [4.58, 3.78, 31.53], [6.69, 2.93, 31.39], [4.66, 3.87, 29.27], [2.1, 4.53, 29.04], [6.8, 2.95, 29.15], [7.56, 5.08, 28.98], [6.77, 3.03, 26.94], [5.83, 0.62, 26.75], [0.96, 2.15, 26.72], [9.6, 4.28, 26.62], [4.55, 7.39, 48.47], [9.92, 8.0, 48.66], [6.58, 6.5, 48.27], [7.37, 8.67, 48.28], [6.72, 6.56, 46.19], [4.06, 7.19, 46.05], [7.54, 8.75, 46.09], [9.6, 7.86, 45.96], [7.58, 8.78, 43.8], [6.34, 6.4, 43.66], [9.71, 7.89, 43.65], [3.72, 7.04, 43.51], [9.79, 7.96, 41.37], [7.17, 8.59, 41.23], [3.82, 7.07, 41.23], [5.93, 6.22, 41.09], [3.91, 7.14, 38.95], [9.39, 7.77, 38.81], [6.04, 6.25, 38.8], [6.77, 8.41, 38.66], [6.12, 6.31, 36.53], [3.5, 6.95, 36.38], [6.87, 8.44, 36.38], [8.98, 7.59, 36.24], [6.96, 8.5, 34.1], [5.71, 6.12, 33.96], [9.09, 7.61, 33.95], [3.1, 6.76, 33.82], [9.17, 7.68, 31.68], [6.55, 8.31, 31.53], [3.2, 6.79, 31.53], [5.31, 5.94, 31.39], [3.34, 6.88, 29.34], [8.91, 7.44, 29.0], [5.32, 5.95, 29.11], [6.21, 8.2, 29.01], [5.61, 6.05, 26.93], [4.19, 3.83, 26.53], [7.56, 4.93, 26.85], [8.06, 7.57, 26.08]], "largest_force_eV_per_A": 0.036}, "notes_on_the_results": {"warnings": ["LaScO₃'s bare levels, and so the dipole, are those of its partly filled plane, and may be far from a real surface's. So may the line-up, where the crystals hardly bond.", "The slab of SrZrN₂ carries a field, by which its levels are put 0.12 eV lower at the interface than in its middle. The values are less sure for that.", "In the slab of SrZrN₂, the elements' potentials have shifted from the bulk's by amounts that differ by 0.26 eV, and their mean places its edges.", "The joined cell has rearranged, moving an atom of Sr in SrZrN₂ by 2.2 Å, and another search could end elsewhere.", "The crystals have begun to react or mix, and the values include that. These atoms have lost at least half of their shortest bonds to their own crystal, and are bonded to the other: 1 Sr of SrZrN₂ (from N to O)."]}, "run_times": ["structure search with the learned potential PET-MAD and D3 (220 atoms): 482 s on 16 vCPUs (AMD EPYC).", "r²SCAN+rVV10 potentials and edges of a bulk crystal in our DFT code, 2 runs (4 to 20 atoms): 5 to 11 s each on 16 vCPUs (AMD EPYC).", "HSE06 band edges of a bulk crystal in our DFT code (20 atoms): 10 s on 60 vCPUs (AMD EPYC).", "HSE06 band edges of a bulk crystal in our DFT code (4 atoms): 13 s on 16 vCPUs (AMD EPYC).", "r²SCAN+rVV10 relaxation of a slab in our DFT code, 5 runs (100 to 220 atoms): 98 to 1,275 s each on 16 vCPUs (Intel Xeon).", "r²SCAN+rVV10 single point of a slab in our DFT code, 2 runs (220 atoms): 390 to 394 s each on 60 vCPUs (AMD EPYC, Intel Xeon).", "r²SCAN+rVV10 single point of a slab in our DFT code, 3 runs (100 to 120 atoms): 174 to 497 s each on 16 vCPUs (Intel Xeon)."]}